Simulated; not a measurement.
{"formula": "Ba2V2TeO10", "space_group": "Pbca", "property": "Bader charges", "method": {"name": "r²SCAN, with Bader's analysis of the density", "program": "our DFT code", "known_error": "In our tests on over 100 crystals, our DFT code's and VASP's mean charges of an element differed by 0.01 e in the median, and by about 0.3 e at most, in perchlorates, where our DFT code's match a calculation with all the electrons."}, "notes": ["Sites are numbered by element in the order of the structure's list, and are given only where an element's atoms differ by 0.05 e or more.", "A Bader charge is not an oxidation state: in a salt it's usually smaller, and in an alloy it also counts how the atoms share the space.", "Our own script averages the atoms' charges, and gives any maximum of the density on a bond between two like atoms of a non-metal or metalloid to those atoms.", "The values leave out spin–orbit coupling.", "The remaining notes are on the crystal's structure and ground state.", "In our tests on thirteen oxides of pentavalent V, the gap in r²SCAN was from 13% narrower than the measured one to 30% wider, and more often wider."], "structure": {"cell": {"a": 7.184, "b": 12.254, "c": 9.576}, "sites": [["Ba", "8c", 0.0219, 0.1454, 0.3954], ["V", "8c", 0.2235, 0.101, 0.7601], ["Te", "4a", 0, 0, 0], ["O", "8c", 0.0652, 0.5835, 0.8309], ["O", "8c", 0.0904, 0.1372, 0.9274], ["O", "8c", 0.1214, 0.5591, 0.3423], ["O", "8c", 0.2228, 0.2269, 0.6975], ["O", "8c", 0.2366, 0.5157, 0.6006]], "relaxed_in": "r²SCAN", "starting_structure": "a guess, made by putting other elements into another crystal's structure, and relaxing or resizing it with learned potentials"}, "values": {"mean_charges_e": {"Ba": 1.69, "V": 2.3, "Te": 3.44, "O": -1.14}, "charges_of_unlike_sites_e": {"O1": -1.05, "O2": -1.21, "O3": -1.26, "O4": -0.98, "O5": -1.21}, "mean_basin_volumes_Å3": {"Ba": 24.2, "V": 6.5, "Te": 8.5, "O": 14.1}}, "ground_state": {"method": "r²SCAN", "program": "our DFT code", "energy_above_hull_meV_per_atom": 0, "magnetic_order": "none"}, "run_times": {"this_property": ["Our DFT code, r²SCAN single point with Bader charges (60 atoms, 48 k-points): 67 s on 16 vCPUs (AMD EPYC)."]}}